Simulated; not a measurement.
{"material": "P6₃/mmc AuSn(0001) on P4/nmm CaHCl(001)", "family": "metals on semiconductors and insulators", "design": {"substrate": "CaHCl", "film": "AuSn", "fit": 1}, "method": "One abrupt interface between two stoichiometric slabs in vacuum, at 0 K, with the film strained to the substrate. Indices are on the axes of each space group's standard setting. Each crystal was relaxed beforehand in r²SCAN+rVV10 in VASP. The learned potential PET-MAD ranked its faces and endings, and with D3 chose the arrangement, and but for magnetic metals and some other magnets set the film's thinning and inner displacements and each slab's far face, which DFT holds as they are. r²SCAN+rVV10 in our DFT code (PAW, 480 eV, dipole correction) relaxed up to 6 Å on each side of the interface, and the same atoms of each slab alone, for up to three pairs of endings. The values are those of the pair with the highest work of separation less the cost of its two cuts, which is the potential's less what the bare slabs gain in DFT. Band edges are those of the unstrained bulk crystals in HSE06, plus any spin–orbit shift from r²SCAN in VASP, lined up by the atoms' potentials in each slab's middle, and followed to the interface along any field there.", "check_against_measurements": {"summary": "The barriers were compared with published measurements on 249 pairs, whatever face was measured and with a pair's two barriers related by its measured gap, and were 0.45 eV off for electrons and 0.53 for holes (root mean square), with the largest misses on wide gaps. Their differences between two substrates under one metal beat predicting none, though for electrons only narrowly without the gaps of over 5 eV, but those between two metals on one substrate didn't: they were 0.44 eV off against 0.38, though 70% of those measured at 0.2 eV or more had the right sign. The works were compared with those of 62 pairs, mostly from liquid drops on ceramics or glass and then raised by 28% (the median by which the solid metals' calculated surface energies exceed their liquids' measured surface tensions), and were 0.76 J/m² too high on average, most of all on nitrides, SiC and diamond, and their differences were worse than predicting none (1.04 against 0.54 J/m²). The dipole is unchecked. Where two metals' barriers were calculated to differ by 0.65 eV or more, the measured difference was typically a third of that, so a ranking of metals is the calculation's, and may not hold in real contacts. The 25 electron barriers that were calculated at 0.6 eV or less, with 1.5 eV or more for holes, were 0.5 eV too low on average. About a fifth of the library was added after this comparison: most of its magnets, ordered alloys and semimetals, every crystal of over 24 atoms, and those with Pr, Nd or a noble gas. Eleven electron barriers with those metals, seven of them Cr's, were then 0.77 eV off, or 0.43 without Cr on BN, which was 2.2 eV too low. Three more were stopped unfinished.", "properties": {"electron barrier": {"bar": "missed, with an error in a change of substrate of 0.63 eV, against a bar of 0.40 and 1.31 for predicting no change", "least_change_taken_as_resolved": "0.65 eV"}, "hole barrier": {"bar": "missed, with an error in a change of substrate of 0.80 eV, against a bar of 0.40 and 1.71 for predicting no change", "least_change_taken_as_resolved": "0.8 eV"}}, "failed": {"a barrier's change between two metals on one substrate": "an error of 0.44 eV, against a bar of 0.40 and 0.38 for predicting no change", "work of separation": "an error in a change of 1.04 J/m², against a bar of 0.45 and 0.54 for predicting no change"}}, "known_limit": "Against measurements of liquid metals on crystals with a gap, this method's works of separation did worse than predicting no change. They are those of ideal, clean faces, and can be many times the measured ones, above all on diamond, SiC and nitrides.", "warnings": ["Nothing tests how far the two crystals would react in time, or whether this interface could be grown. Other faces, endings or oxygen contents can give very different values."], "substrate": {"formula": "CaHCl", "space_group": "P4/nmm", "lattice_lengths_A": [3.808, 3.808, 6.808], "face": "(001)", "cells_in_the_ending": 1, "outer_planes_before_relaxing": "Cl, Ca at 1.1 Å, H₂ at 2.4 Å", "on_the_relaxed_bare_face": "each element's outermost atom lies at a depth of 0.0 Å for Cl, 1.1 Å for Ca and 2.4 Å for H", "hse06_gap_eV": 4.92, "r2scan_rvv10_gap_without_spin_orbit_coupling_eV": 4.17, "spin_orbit_coupling_included": false, "bare_ionisation_energy_eV": 7.12, "bare_electron_affinity_eV": 2.2}, "film": {"formula": "AuSn", "space_group": "P6_3/mmc", "lattice_lengths_A": [4.334, 4.334, 5.586], "face": "(0001)", "cells_in_the_ending": 1, "outer_planes_before_relaxing": "Sn, Au at 1.4 Å, Sn at 2.8 Å", "on_the_relaxed_bare_face": "each element's outermost atom lies at a depth of 0.0 Å for Sn and 1.2 Å for Au", "note": "The lattice lengths are the unstrained crystal's, and the bare levels the strained film's.", "bare_work_function_eV": 4.3}, "fit": "7 cells of AuSn(0001) on 8 of CaHCl(001), with [1-100] along [100], in 116.0 Å² and 214 atoms; the film is strained by +1.4% and +0.4% in the plane and −0.4% along its normal", "values": {"electron_barrier_eV": 2.13, "hole_barrier_eV": 2.79, "work_of_separation_J_per_m2": 0.27, "shortest_distance_across_A": 3.5, "interface_dipole_eV": -0.03}, "standard_errors": {"electron_barrier_eV": 0.06, "hole_barrier_eV": 0.06, "interface_dipole_eV": 0.1, "shortest_distance_across_A": 0.17}, "definitions": {"electron_barrier_eV": "The substrate's conduction edge less the Fermi level.", "hole_barrier_eV": "The Fermi level less the substrate's valence edge.", "work_of_separation_J_per_m2": "The energy to part the interface into two relaxed slabs, with the film still strained.", "shortest_distance_across_A": "The shortest distance between an atom of the substrate and one of the film.", "interface_dipole_eV": "How far joining raises the film's levels against the substrate's, from where a common vacuum level puts them.", "standard_errors": "Rough allowances for tied endings, a field in a slab, charge in r²SCAN's bands or a semimetal's gap on the k-mesh. They aren't statistical, and leave out the method's own error."}, "search": ["the learned potential PET-MAD, with D3's dispersion, relaxed 32 placings of 2 pairs of endings, and has a work of separation of 0.26 J/m² for this one", "CaHCl ends, before relaxing and in one cell of its face, in Cl, Ca at 1.1 Å, H₂ at 2.4 Å", "AuSn ends, before relaxing and in one cell of its face, in Sn, Au at 1.4 Å, Sn at 2.8 Å"], "other_endings": ["in the same DFT with AuSn ending in Au, Sn at 1.4 Å, Au at 2.8 Å, which ranks 0.01 J/m² behind: electron barrier 2.01 eV, hole barrier 2.91 eV, dipole +0.17 eV and work of separation 0.27 J/m², with a bare work function of 4.38 eV for AuSn and Au–Cl nearest across (its joined cell's furthest atom, of Au, moved 3.13 Å; less sure, for a rearranged joined cell and a rearranged bare slab)", "another pair of endings ties with the first, in this ranking or in the potential's alone, so its values could have come first"], "bonding": "shortest distance across 3.50 Å (Sn–Cl, the film's atom first); contacts within 1.17 times their covalent radii and 0.7 Å of both atoms' shortest: none", "structure": {"cell_A": [[-7.615, 0.0, 0.0], [-3.808, -15.231, 0.0], [0.0, 0.0, 48.0]], "symbols": "Cl Ca H H Ca Cl Cl Ca H H Ca Cl Cl Ca H H Ca Cl Cl Ca H H Ca Cl Cl Ca H H Ca Cl Cl Ca H H Ca Cl Cl Ca H H Ca Cl Cl Ca H H Ca Cl Cl Ca H H Ca Cl Cl Ca H H Ca Cl Cl Ca H H Ca Cl Cl Ca H H Ca Cl Cl Ca H H Ca Cl Cl Ca H H Ca Cl Cl Ca H H Ca Cl Cl Ca H H Ca Cl Cl Ca H H Ca Cl Cl Ca H H Ca Cl Cl Ca H H Ca Cl Cl Ca H H Ca Cl Cl Ca H H Ca Cl Cl Ca H H Ca Cl Cl Ca H H Ca Cl Cl Ca H H Ca Cl Au Sn Au Sn Au Sn Au Sn Au Sn Au Sn Au Sn Au Sn Au Sn Au Sn Au Sn Au Sn Au Sn Au Sn Au Sn Au Sn Au Sn Au Sn Au Sn Au Sn Au Sn Au Sn Au Sn Au Sn Au Sn Au Sn Au Sn Au Sn Au Sn Au Sn Au Sn Au Sn Au Sn Au Sn Au Sn", "substrate_atoms": 144, "positions_from_the_learned_potential_A": [[-5.71, -11.42, 7.11], [-7.61, -9.52, 8.26], [-7.62, -11.42, 9.57], [-5.71, -9.52, 9.57], [-5.71, -11.42, 10.88], [-7.62, -9.52, 11.94], [-5.71, -11.42, 13.99], [-7.62, -9.52, 15.04], [-7.62, -11.42, 16.37], [-5.71, -9.52, 16.37], [-5.71, -11.42, 17.69], [-7.62, -9.52, 18.75], [-5.71, -11.42, 20.79], [-7.61, -9.52, 21.85], [-7.62, -11.43, 23.16], [-5.71, -9.51, 23.16], [-5.71, -11.43, 24.47], [-7.61, -9.56, 25.57], [-5.71, -7.61, 7.11], [-7.61, -5.71, 8.26], [-7.62, -7.61, 9.57], [-5.71, -5.71, 9.57], [-5.71, -7.61, 10.88], [-7.62, -5.71, 11.94], [-5.71, -7.62, 13.99], [-7.62, -5.71, 15.04], [-7.62, -7.62, 16.37], [-5.71, -5.71, 16.37], [-5.71, -7.62, 17.69], [-7.62, -5.71, 18.75], [-5.71, -7.62, 20.79], [-7.61, -5.71, 21.86], [-7.61, -7.62, 23.16], [-5.72, -5.71, 23.18], [-5.71, -7.62, 24.51], [-7.63, -5.74, 25.6], [-5.71, -3.8, 7.11], [-7.61, -1.9, 8.26], [-7.62, -3.81, 9.57], [-5.71, -1.9, 9.57], [-5.71, -3.8, 10.88], [-7.62, -1.9, 11.94], [-5.71, -3.81, 13.99], [-7.62, -1.9, 15.04], [-7.62, -3.81, 16.37], [-5.71, -1.9, 16.37], [-5.71, -3.81, 17.69], [-7.62, -1.9, 18.75], [-5.71, -3.81, 20.79], [-7.61, -1.9, 21.87], [-7.61, -3.81, 23.18], [-5.72, -1.9, 23.18], [-5.71, -3.81, 24.53], [-7.63, -1.89, 25.61], [-9.52, -11.42, 7.11], [-3.81, -9.52, 8.26], [-3.81, -11.42, 9.57], [-9.52, -9.52, 9.57], [-9.52, -11.42, 10.88], [-3.81, -9.52, 11.94], [-9.52, -11.42, 13.99], [-3.81, -9.52, 15.04], [-3.81, -11.42, 16.37], [-9.52, -9.52, 16.37], [-9.52, -11.42, 17.69], [-3.81, -9.52, 18.75], [-9.52, -11.42, 20.79], [-3.81, -9.52, 21.86], [-3.8, -11.42, 23.17], [-9.52, -9.52, 23.16], [-9.52, -11.42, 24.5], [-3.79, -9.49, 25.56], [-1.9, -7.61, 7.11], [-3.81, -5.71, 8.26], [-3.81, -7.61, 9.57], [-1.91, -5.71, 9.57], [-1.91, -7.61, 10.88], [-3.81, -5.71, 11.94], [-1.9, -7.62, 13.99], [-3.81, -5.71, 15.04], [-3.81, -7.62, 16.37], [-1.9, -5.71, 16.37], [-1.9, -7.62, 17.69], [-3.81, -5.71, 18.75], [-1.9, -7.62, 20.79], [-3.81, -5.71, 21.86], [-3.81, -7.61, 23.16], [-1.9, -5.71, 23.16], [-9.51, -7.62, 24.46], [-3.78, -5.71, 25.57], [-1.9, -3.8, 7.11], [-3.81, -1.9, 8.26], [-3.81, -3.81, 9.57], [-1.91, -1.9, 9.57], [-1.91, -3.8, 10.88], [-3.81, -1.9, 11.94], [-1.9, -3.81, 13.99], [-3.81, -1.9, 15.04], [-3.81, -3.81, 16.37], [-1.9, -1.9, 16.37], [-1.9, -3.81, 17.69], [-3.81, -1.9, 18.75], [-1.9, -3.81, 20.79], [-3.81, -1.91, 21.86], [-3.81, -3.81, 23.17], [-1.9, -1.9, 23.16], [-1.9, -3.81, 24.47], [-3.78, -1.91, 25.57], [-5.71, -15.23, 7.11], [-7.61, -13.32, 8.26], [-7.62, -15.23, 9.57], [-5.71, -13.32, 9.57], [-5.71, -15.23, 10.88], [-7.62, -13.33, 11.94], [-1.9, 0.0, 13.99], [-7.62, -13.33, 15.04], [-3.81, 0.0, 16.37], [-5.71, -13.33, 16.37], [-1.9, 0.0, 17.69], [-7.62, -13.33, 18.75], [-1.9, 0.0, 20.79], [-7.62, -13.33, 21.86], [-3.81, -0.01, 23.16], [-5.71, -13.33, 23.15], [-5.71, -15.23, 24.46], [-7.59, -13.34, 25.57], [-9.52, -15.23, 7.11], [-3.81, -13.32, 8.26], [-3.81, -15.23, 9.57], [-9.52, -13.32, 9.57], [-9.52, -15.23, 10.88], [-3.81, -13.33, 11.94], [-5.71, 0.0, 13.99], [-3.81, -13.33, 15.04], [0.0, 0.0, 16.37], [-9.52, -13.33, 16.37], [-5.71, 0.0, 17.69], [-3.81, -13.33, 18.75], [-5.71, 0.0, 20.79], [-3.8, -13.32, 21.85], [-11.41, -15.23, 23.17], [-9.52, -13.33, 23.17], [-9.52, -15.23, 24.53], [-3.82, -13.29, 25.6], [-4.7, -1.8, 40.89], [-5.98, -3.97, 39.74], [-4.69, -1.78, 38.1], [-7.22, -1.79, 36.76], [-4.69, -1.79, 35.32], [-5.97, -3.97, 33.93], [-4.7, -1.79, 32.55], [-7.2, -1.78, 31.1], [-4.67, -1.8, 29.7], [-5.95, -3.93, 28.5], [-8.51, -3.97, 40.89], [-2.17, -6.15, 39.74], [-8.5, -3.96, 38.1], [-3.41, -3.96, 36.76], [-8.5, -3.97, 35.32], [-2.17, -6.14, 33.93], [-8.49, -3.97, 32.54], [-3.4, -3.96, 31.15], [-8.45, -3.97, 29.69], [-2.15, -6.14, 28.65], [-8.51, -8.32, 40.89], [-9.79, -10.5, 39.74], [-8.5, -8.31, 38.1], [-3.41, -8.32, 36.76], [-8.5, -8.32, 35.32], [-9.78, -10.5, 33.93], [-8.5, -8.32, 32.53], [-3.42, -8.31, 31.11], [-8.51, -8.36, 29.67], [-9.79, -10.56, 28.58], [-4.7, -6.15, 40.89], [-5.98, -8.32, 39.74], [-4.69, -6.14, 38.1], [-7.22, -6.14, 36.76], [-4.69, -6.14, 35.32], [-5.97, -8.32, 33.93], [-4.7, -6.14, 32.55], [-7.21, -6.16, 31.1], [-4.69, -6.08, 29.7], [-5.98, -8.23, 28.54], [-8.51, -12.68, 40.89], [-9.79, -14.85, 39.74], [-8.5, -12.66, 38.1], [-3.41, -12.67, 36.76], [-8.5, -12.67, 35.32], [-9.78, -14.85, 33.93], [-8.5, -12.66, 32.54], [-3.42, -12.64, 31.11], [-8.52, -12.73, 29.7], [-9.78, -14.9, 28.52], [-4.7, -10.5, 40.89], [-5.98, -12.67, 39.74], [-4.69, -10.49, 38.1], [-7.22, -10.49, 36.76], [-4.69, -10.49, 35.32], [-5.97, -12.67, 33.93], [-4.7, -10.49, 32.53], [-7.23, -10.49, 31.11], [-4.71, -10.41, 29.67], [-5.97, -12.62, 28.64], [-4.7, -14.85, 40.89], [-2.17, -1.79, 39.74], [-4.69, -14.84, 38.1], [-7.22, -14.84, 36.76], [-4.69, -14.85, 35.32], [-2.17, -1.79, 33.93], [-4.69, -14.85, 32.54], [-7.22, -14.85, 31.14], [-4.67, -14.81, 29.69], [-2.13, -1.78, 28.66]], "relaxed_positions_A": [[-5.71, -11.42, 7.11], [-7.61, -9.52, 8.26], [-7.62, -11.42, 9.57], [-5.71, -9.52, 9.57], [-5.71, -11.42, 10.88], [-7.62, -9.52, 11.94], [-5.71, -11.42, 13.99], [-7.62, -9.52, 15.04], [-7.62, -11.42, 16.37], [-5.71, -9.52, 16.37], [-5.71, -11.42, 17.69], [-7.62, -9.52, 18.75], [-5.71, -11.42, 20.79], [-7.62, -9.52, 21.85], [-7.62, -11.43, 23.15], [-5.72, -9.52, 23.16], [-5.72, -11.42, 24.45], [-7.63, -9.55, 25.57], [-5.71, -7.61, 7.11], [-7.61, -5.71, 8.26], [-7.62, -7.61, 9.57], [-5.71, -5.71, 9.57], [-5.71, -7.61, 10.88], [-7.62, -5.71, 11.94], [-5.71, -7.62, 13.99], [-7.62, -5.71, 15.04], [-7.62, -7.62, 16.37], [-5.71, -5.71, 16.37], [-5.71, -7.62, 17.69], [-7.62, -5.71, 18.75], [-5.71, -7.62, 20.79], [-7.61, -5.71, 21.85], [-7.62, -7.62, 23.16], [-5.72, -5.71, 23.17], [-5.72, -7.62, 24.47], [-7.63, -5.73, 25.6], [-5.71, -3.8, 7.11], [-7.61, -1.9, 8.26], [-7.62, -3.81, 9.57], [-5.71, -1.9, 9.57], [-5.71, -3.8, 10.88], [-7.62, -1.9, 11.94], [-5.71, -3.81, 13.99], [-7.62, -1.9, 15.04], [-7.62, -3.81, 16.37], [-5.71, -1.9, 16.37], [-5.71, -3.81, 17.69], [-7.62, -1.9, 18.75], [-5.71, -3.81, 20.79], [-7.61, -1.9, 21.85], [-7.62, -3.81, 23.17], [-5.72, -1.9, 23.17], [-5.72, -3.81, 24.49], [-7.63, -1.9, 25.6], [-9.52, -11.42, 7.11], [-3.81, -9.52, 8.26], [-3.81, -11.42, 9.57], [-9.52, -9.52, 9.57], [-9.52, -11.42, 10.88], [-3.81, -9.52, 11.94], [-9.52, -11.42, 13.99], [-3.81, -9.52, 15.04], [-3.81, -11.42, 16.37], [-9.52, -9.52, 16.37], [-9.52, -11.42, 17.69], [-3.81, -9.52, 18.75], [-9.52, -11.42, 20.79], [-3.81, -9.52, 21.85], [-3.81, -11.42, 23.16], [-9.52, -9.52, 23.15], [-9.53, -11.42, 24.46], [-3.82, -9.49, 25.56], [-1.9, -7.61, 7.11], [-3.81, -5.71, 8.26], [-3.81, -7.61, 9.57], [-1.91, -5.71, 9.57], [-1.91, -7.61, 10.88], [-3.81, -5.71, 11.94], [-1.9, -7.62, 13.99], [-3.81, -5.71, 15.04], [-3.81, -7.62, 16.37], [-1.9, -5.71, 16.37], [-1.9, -7.62, 17.69], [-3.81, -5.71, 18.75], [-1.9, -7.62, 20.79], [-3.81, -5.71, 21.86], [-3.81, -7.61, 23.16], [-1.9, -5.71, 23.15], [-9.52, -7.62, 24.45], [-3.82, -5.7, 25.56], [-1.9, -3.8, 7.11], [-3.81, -1.9, 8.26], [-3.81, -3.81, 9.57], [-1.91, -1.9, 9.57], [-1.91, -3.8, 10.88], [-3.81, -1.9, 11.94], [-1.9, -3.81, 13.99], [-3.81, -1.9, 15.04], [-3.81, -3.81, 16.37], [-1.9, -1.9, 16.37], [-1.9, -3.81, 17.69], [-3.81, -1.9, 18.75], [-1.9, -3.81, 20.79], [-3.82, -1.9, 21.86], [-3.81, -3.81, 23.16], [-1.9, -1.9, 23.16], [-1.91, -3.81, 24.45], [-3.82, -1.9, 25.56], [-5.71, -15.23, 7.11], [-7.61, -13.32, 8.26], [-7.62, -15.23, 9.57], [-5.71, -13.32, 9.57], [-5.71, -15.23, 10.88], [-7.62, -13.33, 11.94], [-1.9, 0.0, 13.99], [-7.62, -13.33, 15.04], [-3.81, 0.0, 16.37], [-5.71, -13.33, 16.37], [-1.9, 0.0, 17.69], [-7.62, -13.33, 18.75], [-1.9, 0.0, 20.79], [-7.62, -13.33, 21.85], [-3.81, -0.0, 23.16], [-5.71, -13.33, 23.15], [-5.72, -15.23, 24.45], [-7.62, -13.35, 25.56], [-9.52, -15.23, 7.11], [-3.81, -13.32, 8.26], [-3.81, -15.23, 9.57], [-9.52, -13.32, 9.57], [-9.52, -15.23, 10.88], [-3.81, -13.33, 11.94], [-5.71, 0.0, 13.99], [-3.81, -13.33, 15.04], [0.0, 0.0, 16.37], [-9.52, -13.33, 16.37], [-5.71, 0.0, 17.69], [-3.81, -13.33, 18.75], [-5.71, 0.0, 20.79], [-3.81, -13.33, 21.85], [-11.42, -15.23, 23.16], [-9.53, -13.33, 23.16], [-9.53, -15.23, 24.48], [-3.82, -13.3, 25.59], [-4.73, -1.76, 40.92], [-6.0, -3.93, 39.78], [-4.72, -1.75, 38.14], [-7.24, -1.75, 36.8], [-4.72, -1.75, 35.36], [-6.0, -3.93, 33.97], [-4.7, -1.77, 32.59], [-7.2, -1.78, 31.14], [-4.68, -1.8, 29.76], [-5.92, -3.95, 28.47], [-8.53, -3.94, 40.92], [-2.2, -6.11, 39.78], [-8.52, -3.92, 38.14], [-3.44, -3.93, 36.8], [-8.53, -3.93, 35.36], [-2.19, -6.11, 33.97], [-8.5, -3.95, 32.58], [-3.38, -3.95, 31.16], [-8.44, -3.98, 29.74], [-2.11, -6.18, 28.59], [-8.53, -8.29, 40.92], [-9.81, -10.46, 39.78], [-8.52, -8.28, 38.14], [-3.44, -8.28, 36.8], [-8.53, -8.28, 35.36], [-9.8, -10.46, 33.97], [-8.51, -8.31, 32.58], [-3.39, -8.29, 31.15], [-8.45, -8.37, 29.74], [-9.74, -10.54, 28.54], [-4.73, -6.11, 40.92], [-6.0, -8.28, 39.78], [-4.72, -6.1, 38.14], [-7.24, -6.1, 36.8], [-4.72, -6.11, 35.36], [-6.0, -8.28, 33.97], [-4.71, -6.12, 32.59], [-7.2, -6.16, 31.14], [-4.67, -6.1, 29.76], [-5.92, -8.27, 28.51], [-8.53, -12.64, 40.92], [-9.81, -14.81, 39.78], [-8.52, -12.63, 38.14], [-3.44, -12.63, 36.8], [-8.53, -12.63, 35.36], [-9.8, -14.81, 33.97], [-8.51, -12.66, 32.59], [-3.39, -12.65, 31.15], [-8.48, -12.72, 29.75], [-9.74, -14.88, 28.48], [-4.73, -10.46, 40.92], [-6.0, -12.64, 39.78], [-4.72, -10.45, 38.14], [-7.24, -10.45, 36.8], [-4.72, -10.46, 35.36], [-6.0, -12.63, 33.97], [-4.7, -10.46, 32.59], [-7.2, -10.51, 31.15], [-4.66, -10.43, 29.76], [-5.92, -12.63, 28.57], [-4.73, -14.81, 40.92], [-2.2, -1.76, 39.78], [-4.72, -14.8, 38.14], [-7.24, -14.81, 36.8], [-4.72, -14.81, 35.36], [-2.19, -1.75, 33.97], [-4.7, -14.82, 32.59], [-7.2, -14.85, 31.15], [-4.64, -14.82, 29.75], [-2.1, -1.79, 28.61]], "largest_force_eV_per_A": 0.033}, "run_times": ["structure search with the learned potential PET-MAD and D3 (214 atoms): 525 s on 16 vCPUs (AMD EPYC).", "r²SCAN+rVV10 potentials and edges of a bulk crystal in our DFT code (6 atoms): 4 s on 16 vCPUs (AMD EPYC).", "HSE06 band edges of a bulk crystal in our DFT code (6 atoms): 6 s on 16 vCPUs (AMD EPYC).", "r²SCAN+rVV10 relaxation of a slab in our DFT code, 5 runs (70 to 214 atoms): 64 to 1,199 s each on 16 vCPUs (Intel Xeon).", "r²SCAN+rVV10 single point of a slab in our DFT code, 5 runs (70 to 214 atoms): 83 to 539 s each on 16 vCPUs (AMD EPYC, Intel Xeon)."]}